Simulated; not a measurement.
{"formula": "Zr4PdZn", "space_group": "P4/mmm", "property": "plasma frequency and Fermi velocity", "method": {"name": "r²SCAN", "program": "The DFT code and BoltzTraP2 26.3.1", "known_error": "In our tests on 28 metals, its plasma frequencies missed the measured ones by 13% in the median and were mostly too high, most of all in the magnets Fe and FeSn, at 1.7 and 2.6 times the measured."}, "notes": ["BoltzTraP2 interpolated the bands from 168 irreducible k-points. The sums over the Fermi surface are at 300 K, without spin–orbit coupling. The plasma frequency is Drude's, unscreened. All electrons are taken to have one mean free path λ, which isn't calculated. Correlations that make electrons heavier are left out."], "structure": {"cell": {"a": 3.312, "c": 11.019}, "sites": [["Zr", "2g", 0, 0, 0.3439], ["Zr", "2h", 0.5, 0.5, 0.1565], ["Pd", "1a", 0, 0, 0], ["Zn", "1d", 0.5, 0.5, 0.5]], "relaxed_in": "r²SCAN", "starting_structure": "a guess, made by putting other elements into another crystal's structure, and relaxing or resizing it with learned potentials"}, "values": {"plasma_frequency_eV": 3.61, "rms_fermi_velocity_1e5_m_per_s": 3.87, "resistivity_times_mean_free_path_1e-16_ohm_m2": 15.5, "lowest_plasma_frequency_eV": 2.99, "highest_plasma_frequency_eV": 3.88, "resistivity_times_mean_free_path_along_best_axis_1e-16_ohm_m2": 13.6, "resistivity_times_mean_free_path_along_worst_axis_1e-16_ohm_m2": 21.2}, "ground_state": {"method": "r²SCAN", "program": "dft", "energy_above_hull_meV_per_atom": 0, "magnetic_order": "none"}, "notes_on_the_results": {"notes": ["The plasma frequency is 3.88 eV in the ab plane and 2.99 along c, with a root mean square of 3.61. On their own k-mesh, these sums have 0.67 states per eV and atom at the Fermi level.", "The resistivity times λ is 13.6 × 10⁻¹⁶ Ω m² in the ab plane and 21.2 along c, with a harmonic mean of 15.5."]}, "run_times": {"this_property": ["r²SCAN single point with band energies, 2 runs (6 atoms, 392 k-points): 13 s (bands at 72 k-points) and 18 s (bands at 168 k-points) on 4 vCPUs (AMD EPYC).", "r²SCAN single point with band energies (6 atoms, 392 k-points, bands at 320 k-points): 9 s on 16 vCPUs (AMD EPYC).", "BoltzTraP2, band interpolation and Boltzmann transport, 2 runs (6 atoms, 5 bands): 4 s (72 irreducible k-points) and 4 s (168 irreducible k-points) on 4 vCPUs (AMD EPYC).", "Together these used 5.0 vCPU-minutes."]}}